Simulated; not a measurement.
{"series": "Pairs of Be on a site of Ga with a defect on a site of Ga in wurtzite GaN, at the charge 0", "what_changes": "the partner", "about": "These values are gathered from the members' own records, and the series may have further members that aren't given here. A pair of members is compared in the methods that have both. The methods disagree on it if two put it in opposite orders, each by more than any stated margin, and it's otherwise too close to tell if one is within that margin. Signs are counted likewise. A percentage is null where the mean size is within the margin. Agreement between methods doesn't show that they're right.", "quantities": [{"quantity": "the relaxation volume, in Å³", "methods_and_checks": ["Plane-wave PAW DFT, from supercells' stresses, with each method on its own lattice. Against measurements, and as a share of their mean size, HSE06 missed the volumes of 12 dopants in Si, Ge, GaAs and diamond by 20% on average, the pressure shifts of 16 levels in Si, Ge, GaAs and InP by 19%, and the traceless dipoles of 6 defects in Si and diamond by 26%, with every clear sign right. Most of those levels' shifts are largely the band's own. No other host was checked, and so no oxide or nitride."], "members": [{"member": "B on a site of Ga", "HSE06": -16.1, "DD-r²SCAN": -15.5, "r²SCAN": -16.0}, {"member": "Ca on a site of Ga", "HSE06": 4.2, "DD-r²SCAN": 4.2, "r²SCAN": 4.1}, {"member": "Fe on a site of Ga", "HSE06": -4.0, "DD-r²SCAN": -3.3, "r²SCAN": -5.8}, {"member": "Ge on a site of Ga", "HSE06": -8.4, "DD-r²SCAN": -8.0, "r²SCAN": -8.2}, {"member": "Mn on a site of Ga", "HSE06": -7.6, "DD-r²SCAN": -7.1, "r²SCAN": -7.6}, {"member": "Si on a site of Ga", "HSE06": -12.5, "DD-r²SCAN": -11.9, "r²SCAN": -12.3}, {"member": "Sn on a site of Ga", "HSE06": -1.2, "DD-r²SCAN": -0.8, "r²SCAN": -0.8}], "agreement": {"margin": 0.7, "all methods": {"on_each_member's_sign": {"agree": 7, "disagree": 0}, "on_each_pair's_order": {"agree": 20, "disagree": 0, "too_close_to_tell": 1}}, "DD-r²SCAN against HSE06": {"on_each_member's_sign": {"agree": 7, "disagree": 0}, "on_each_pair's_order": {"agree": 21, "disagree": 0}, "mean_difference": 0.457, "mean_absolute_difference_as_percent_of_the_mean_size": 5.9, "mean_absolute_difference_in_changes_between_members_as_percent_of_their_mean_size": 3.1}, "r²SCAN against HSE06": {"on_each_member's_sign": {"agree": 7, "disagree": 0}, "on_each_pair's_order": {"agree": 20, "disagree": 0, "too_close_to_tell": 1}, "mean_difference": -0.143, "mean_absolute_difference_as_percent_of_the_mean_size": 5.2, "mean_absolute_difference_in_changes_between_members_as_percent_of_their_mean_size": 8.4}}}]}